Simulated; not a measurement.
{"series": "added HF (1/2 for each (1×1) cell), on bare (10-10) faces of the class: nitride", "what_changes": "the material, and with it the slab's cell and thickness", "about": "These values are gathered from the members' own records, and the series may have further members that aren't given here. A pair of members is compared in the methods that have both. The methods disagree on it if two put it in opposite orders, each by more than any stated margin, and it's otherwise too close to tell if one is within that margin. Signs are counted likewise. A percentage is null where the mean size is within the margin. Agreement between methods doesn't show that they're right.", "quantities": [{"quantity": "the mean energy of HF(g) → HF(surface, split or whole), in eV", "methods_and_checks": ["r²SCAN+rVV10, on the lowest structures that a search on learned potentials and DFT's relaxations found. A mean or a change counts from the starting surface. RPBE, rev-vdW-DF2 and HSE06 are single points on the r²SCAN+rVV10 structures and lattice, and of those only rev-vdW-DF2 has dispersion. The cell keeps the untreated lattice, so a modified layer can be strained. Energies have no zero-point, thermal or spin–orbit terms, and none is a barrier. These values haven't been checked against measurements."], "members": [{"member": "bare AlN(10-10), at 3.2 per nm²", "note": "The added atoms lie on the surface, and break none of its back bonds. Still whole: 0 of the 3 HF.", "r²SCAN+rVV10": -3.76, "RPBE": -3.2, "rev-vdW-DF2": -3.5, "HSE06": -3.54}, {"member": "bare GaN(10-10), at 3.0 per nm²", "note": "The added atoms lie on the surface, and break none of its back bonds. Still whole: 0 of the 3 HF.", "r²SCAN+rVV10": -2.9, "RPBE": -2.33, "rev-vdW-DF2": -2.62, "HSE06": -2.7}], "agreement": {"margin": 0.03, "all methods": {"on_each_member's_sign": {"agree": 2, "disagree": 0}, "on_each_pair's_order": {"agree": 1, "disagree": 0}}, "RPBE against r²SCAN+rVV10": {"on_each_member's_sign": {"agree": 2, "disagree": 0}, "on_each_pair's_order": {"agree": 1, "disagree": 0}, "mean_difference": 0.565, "mean_absolute_difference_as_percent_of_the_mean_size": 17.0, "mean_absolute_difference_in_changes_between_members_as_percent_of_their_mean_size": 1.2}, "rev-vdW-DF2 against r²SCAN+rVV10": {"on_each_member's_sign": {"agree": 2, "disagree": 0}, "on_each_pair's_order": {"agree": 1, "disagree": 0}, "mean_difference": 0.27, "mean_absolute_difference_as_percent_of_the_mean_size": 8.1, "mean_absolute_difference_in_changes_between_members_as_percent_of_their_mean_size": 2.3}, "HSE06 against r²SCAN+rVV10": {"on_each_member's_sign": {"agree": 2, "disagree": 0}, "on_each_pair's_order": {"agree": 1, "disagree": 0}, "mean_difference": 0.21, "mean_absolute_difference_as_percent_of_the_mean_size": 6.3, "mean_absolute_difference_in_changes_between_members_as_percent_of_their_mean_size": 2.3}}}, {"quantity": "the rise of the vacuum level over the slab's inside, in eV", "methods_and_checks": ["r²SCAN+rVV10, on the lowest structures that a search on learned potentials and DFT's relaxations found. A mean or a change counts from the starting surface. RPBE, rev-vdW-DF2 and HSE06 are single points on the r²SCAN+rVV10 structures and lattice, and of those only rev-vdW-DF2 has dispersion. The cell keeps the untreated lattice, so a modified layer can be strained. Energies have no zero-point, thermal or spin–orbit terms, and none is a barrier. These values haven't been checked against measurements."], "members": [{"member": "bare AlN(10-10), at 3.2 per nm²", "r²SCAN+rVV10": 1.24, "RPBE": 1.24, "rev-vdW-DF2": 1.17, "HSE06": 1.34}, {"member": "bare GaN(10-10), at 3.0 per nm²", "r²SCAN+rVV10": 1.16, "RPBE": 1.16, "rev-vdW-DF2": 1.1, "HSE06": 1.28}], "agreement": {"margin": 0.03, "all methods": {"on_each_member's_sign": {"agree": 2, "disagree": 0}, "on_each_pair's_order": {"agree": 1, "disagree": 0}}, "RPBE against r²SCAN+rVV10": {"on_each_member's_sign": {"agree": 2, "disagree": 0}, "on_each_pair's_order": {"agree": 1, "disagree": 0}, "mean_difference": 0.0, "mean_absolute_difference_as_percent_of_the_mean_size": 0.0, "mean_absolute_difference_in_changes_between_members_as_percent_of_their_mean_size": 0.0}, "rev-vdW-DF2 against r²SCAN+rVV10": {"on_each_member's_sign": {"agree": 2, "disagree": 0}, "on_each_pair's_order": {"agree": 1, "disagree": 0}, "mean_difference": -0.065, "mean_absolute_difference_as_percent_of_the_mean_size": 5.4, "mean_absolute_difference_in_changes_between_members_as_percent_of_their_mean_size": 12.5}, "HSE06 against r²SCAN+rVV10": {"on_each_member's_sign": {"agree": 2, "disagree": 0}, "on_each_pair's_order": {"agree": 1, "disagree": 0}, "mean_difference": 0.11, "mean_absolute_difference_as_percent_of_the_mean_size": 9.2, "mean_absolute_difference_in_changes_between_members_as_percent_of_their_mean_size": 25.0}}}]}